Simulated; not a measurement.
{"material": "R-3c Ga₂O₃(01-12) on P2/c ScNbO₄(010)", "family": "junctions of semiconductors and insulators", "design": {"substrate": "ScNbO4", "film": "Ga2O3 R-3c", "fit": 1}, "method": "One abrupt interface between two stoichiometric slabs in vacuum, at 0 K, with the film strained to the substrate. Indices are on the axes of each space group's standard setting. Each crystal was relaxed beforehand in r²SCAN+rVV10 in VASP. The learned potential PET-MAD ranked its faces and endings, and with D3 chose the arrangement, and but for magnetic metals and some other magnets set the film's thinning and inner displacements and each slab's far face, which DFT holds as they are. r²SCAN+rVV10 in our DFT code (PAW, 480 eV, dipole correction) relaxed up to 6 Å on each side of the interface, and the same atoms of each slab alone, for up to three pairs of endings. The values are those of the pair with the highest work of separation less the cost of its two cuts, which is the potential's less what the bare slabs gain in DFT. Band edges are those of the unstrained bulk crystals in HSE06, plus any spin–orbit shift from r²SCAN in VASP, lined up by the atoms' potentials in each slab's middle, and followed to the interface along any field there.", "check_against_measurements": {"summary": "The valence offsets were compared with published measurements on 103 pairs, whatever face was measured, and the conduction offsets on 40, many of them derived from measured gaps. They were 0.91 and 0.93 eV off (root mean square). Half of the valence offsets were within 0.38 eV, but 19 missed by over 1 eV, and the worst by 3.9 eV. Sorted afterwards, those with a face that is said to be made neutral by a partly filled plane, or with a warning of a field, did no better than predicting no change, and those with a gap of over 6 eV were about 1.2 eV off. The work and the dipole are unchecked. About a fifth of the library was added after this comparison: most of its magnets, ordered alloys and semimetals, every crystal of over 24 atoms, and those with Pr, Nd or a noble gas.", "properties": {"valence offset": {"bar": "missed, with a mean error in a change of 0.92 eV, against a bar of 0.35 and 1.76 for predicting no change", "least_change_taken_as_resolved": "0.95 eV"}, "conduction offset": {"bar": "missed, with a mean error in a change of 0.70 eV, against a bar of 0.35 and 1.42 for predicting no change", "least_change_taken_as_resolved": "0.95 eV"}}}, "known_limit": "Our DFT code often warns that a k-mesh, which is shifted off Γ, lacks the crystal's symmetry. For 107 bulk crystals with that warning, the HSE06 gaps were within 0.1 eV of VASP's. Its effect on the slabs is untested.", "warnings": ["Nothing tests how far the two crystals would react in time, or whether this interface could be grown. Other faces, endings or oxygen contents can give very different values."], "substrate": {"formula": "ScNbO4", "space_group": "P2/c", "lattice_lengths_A": [4.818, 5.673, 5.089], "face": "(010)", "cells_in_the_ending": 1, "outer_planes_before_relaxing": "O₂, Sc at 0.4 Å, Nb at 1.2 Å, O₂ at 1.6 Å", "on_the_relaxed_bare_face": "each element's outermost atom lies at a depth of 0.0 Å for O, 0.6 Å for Sc and 1.1 Å for Nb", "hse06_gap_eV": 5.14, "r2scan_rvv10_gap_without_spin_orbit_coupling_eV": 4.0, "spin_orbit_coupling_included": true, "bare_ionisation_energy_eV": 8.05, "bare_electron_affinity_eV": 2.91}, "film": {"formula": "Ga2O3", "space_group": "R-3c", "lattice_lengths_A": [4.985, 4.985, 13.421], "face": "(01-12)", "cells_in_the_ending": 1, "outer_planes_before_relaxing": "O₂, Ga₂ at 0.3 Å, O₂ at 1.1 Å, Ga₂ at 1.9 Å", "on_the_relaxed_bare_face": "each element's outermost atom lies at a depth of 0.0 Å for O and 0.4 Å for Ga", "note": "The lattice lengths are the unstrained crystal's, and the bare levels the strained film's.", "hse06_gap_eV": 4.63, "r2scan_rvv10_gap_without_spin_orbit_coupling_eV": 3.53, "spin_orbit_coupling_included": true, "bare_ionisation_energy_eV": 8.09, "bare_electron_affinity_eV": 3.46}, "fit": "1 cell of Ga₂O₃(01-12) on 1 of ScNbO₄(010), with [2-1-10] along [100], in 24.5 Å² and 98 atoms; the film is strained by −2.8% and −4.9% in the plane and +4.8% along its normal", "values": {"valence_offset_eV": 0.67, "conduction_offset_eV": 0.17, "work_of_separation_J_per_m2": 2.03, "shortest_distance_across_A": 1.98, "interface_dipole_eV": 0.71, "alignment": "staggered (type II), with the lower conduction edge in ScNbO₄ and the higher valence edge in Ga₂O₃"}, "standard_errors": {}, "definitions": {"valence_offset_eV": "The film's valence edge less the substrate's.", "conduction_offset_eV": "The film's conduction edge less the substrate's.", "work_of_separation_J_per_m2": "The energy to part the interface into two relaxed slabs, with the film still strained.", "shortest_distance_across_A": "The shortest distance between an atom of the substrate and one of the film.", "interface_dipole_eV": "How far joining raises the film's levels against the substrate's, from where a common vacuum level puts them."}, "search": ["the learned potential PET-MAD, with D3's dispersion, relaxed 32 placings, and has a work of separation of 2.02 J/m² for this one", "ScNbO₄ ends, before relaxing and in one cell of its face, in O₂, Sc at 0.4 Å, Nb at 1.2 Å, O₂ at 1.6 Å", "Ga₂O₃ ends, before relaxing and in one cell of its face, in O₂, Ga₂ at 0.3 Å, O₂ at 1.1 Å, Ga₂ at 1.9 Å"], "other_endings": [], "bonding": "shortest distance across 1.98 Å (Ga–O, the film's atom first); contacts within 1.17 times their covalent radii and 0.7 Å of both atoms' shortest: Ga–O 8.2 per nm² at 1.98–2.02 Å, O–Sc 4.1 per nm² at 2.05 Å", "structure": {"cell_A": [[4.818, 0.0, 0.0], [0.102, 5.088, 0.0], [0.0, 0.0, 53.76]], "symbols": "O O Sc Nb O O O O Nb Sc O O O O Sc Nb O O O O Nb Sc O O O O Sc Nb O O O O Nb Sc O O O O Sc Nb O O O O Nb Sc O O O O Ga Ga O O Ga Ga O O O O Ga Ga O O Ga Ga O O O O Ga Ga O O Ga Ga O O O O Ga Ga O O Ga Ga O O O O Ga Ga O O Ga Ga O O", "substrate_atoms": 48, "positions_from_the_learned_potential_A": [[1.34, 4.84, 6.6], [3.61, 2.81, 6.6], [4.84, 1.28, 7.26], [2.48, 3.82, 7.67], [1.36, 2.3, 8.24], [3.5, 0.25, 8.24], [3.54, 2.81, 9.38], [1.42, 4.83, 9.38], [2.44, 1.28, 9.88], [0.08, 3.82, 10.57], [3.68, 0.46, 11.01], [1.18, 2.09, 11.01], [1.23, 4.61, 12.27], [3.74, 3.02, 12.27], [0.03, 1.27, 12.66], [2.49, 3.82, 13.42], [1.4, 2.23, 13.86], [3.47, 0.31, 13.86], [3.52, 2.86, 15.06], [1.45, 4.78, 15.06], [2.43, 1.27, 15.5], [4.89, 3.82, 16.26], [3.69, 0.47, 16.65], [1.18, 2.07, 16.65], [1.23, 4.61, 17.94], [3.74, 3.02, 17.94], [0.03, 1.27, 18.33], [2.49, 3.82, 19.09], [1.4, 2.23, 19.54], [3.47, 0.31, 19.54], [3.52, 2.86, 20.73], [1.45, 4.78, 20.73], [2.43, 1.27, 21.18], [4.89, 3.82, 21.93], [3.69, 0.47, 22.33], [1.18, 2.07, 22.33], [1.24, 4.62, 23.58], [3.73, 3.01, 23.57], [4.84, 1.27, 24.0], [2.48, 3.8, 24.72], [1.41, 2.24, 25.2], [3.5, 0.26, 25.2], [3.64, 2.74, 26.3], [1.39, 4.83, 26.33], [2.46, 1.23, 26.81], [4.88, 3.76, 27.52], [3.38, 0.17, 28.02], [1.55, 2.35, 27.99], [4.24, 3.04, 47.12], [0.44, 0.49, 47.16], [1.02, 3.85, 46.7], [3.69, 1.32, 46.7], [2.7, 5.01, 46.03], [2.08, 2.45, 46.04], [3.55, 3.56, 45.18], [1.18, 1.02, 45.18], [0.46, 4.29, 44.79], [4.29, 1.74, 44.79], [1.86, 0.88, 43.37], [2.86, 3.43, 43.37], [3.55, 1.63, 43.03], [1.17, 4.17, 43.03], [0.22, 2.76, 42.19], [4.47, 0.21, 42.18], [1.13, 1.35, 41.34], [3.62, 3.89, 41.34], [2.83, 2.08, 41.02], [1.93, 4.62, 41.01], [4.32, 3.74, 39.55], [0.41, 1.2, 39.55], [1.21, 4.48, 39.23], [3.54, 1.94, 39.23], [2.58, 0.52, 38.38], [2.12, 3.07, 38.38], [3.6, 4.2, 37.53], [1.17, 1.65, 37.53], [0.48, 4.94, 37.21], [4.29, 2.39, 37.21], [1.87, 1.51, 35.74], [2.88, 4.05, 35.74], [3.57, 2.24, 35.42], [1.18, 4.79, 35.42], [0.23, 3.38, 34.59], [4.49, 0.83, 34.58], [1.14, 1.96, 33.72], [3.64, 4.52, 33.73], [2.85, 2.7, 33.44], [1.85, 0.16, 33.38], [4.36, 4.35, 31.96], [0.44, 1.86, 31.95], [1.15, 0.01, 31.57], [3.55, 2.57, 31.67], [2.68, 1.18, 30.75], [2.2, 3.67, 30.72], [3.71, 4.85, 29.98], [1.16, 2.22, 29.94], [0.51, 0.46, 29.75], [4.4, 3.15, 29.41]], "relaxed_positions_A": [[1.34, 4.84, 6.6], [3.61, 2.81, 6.6], [4.84, 1.28, 7.26], [2.48, 3.82, 7.67], [1.36, 2.3, 8.24], [3.5, 0.25, 8.24], [3.54, 2.81, 9.38], [1.42, 4.83, 9.38], [2.44, 1.28, 9.88], [0.08, 3.82, 10.57], [3.68, 0.46, 11.01], [1.18, 2.09, 11.01], [1.23, 4.61, 12.27], [3.74, 3.02, 12.27], [0.03, 1.27, 12.66], [2.49, 3.82, 13.42], [1.4, 2.23, 13.86], [3.47, 0.31, 13.86], [3.52, 2.86, 15.06], [1.45, 4.78, 15.06], [2.43, 1.27, 15.5], [4.89, 3.82, 16.26], [3.69, 0.47, 16.65], [1.18, 2.07, 16.65], [1.23, 4.61, 17.94], [3.74, 3.02, 17.94], [0.03, 1.27, 18.33], [2.49, 3.82, 19.09], [1.4, 2.23, 19.54], [3.47, 0.31, 19.54], [3.52, 2.86, 20.73], [1.45, 4.78, 20.73], [2.43, 1.27, 21.18], [4.89, 3.82, 21.93], [3.69, 0.47, 22.33], [1.18, 2.07, 22.33], [1.24, 4.62, 23.59], [3.73, 3.01, 23.58], [4.85, 1.28, 24.01], [2.48, 3.81, 24.74], [1.41, 2.24, 25.2], [3.5, 0.27, 25.21], [3.64, 2.76, 26.31], [1.38, 4.83, 26.34], [2.46, 1.25, 26.81], [4.89, 3.78, 27.55], [3.36, 0.17, 28.03], [1.55, 2.36, 28.0], [4.23, 3.03, 47.11], [0.43, 0.48, 47.14], [1.01, 3.85, 46.69], [3.68, 1.31, 46.68], [2.69, 5.0, 46.02], [2.07, 2.45, 46.03], [3.54, 3.56, 45.16], [1.17, 1.01, 45.17], [0.45, 4.29, 44.78], [4.28, 1.74, 44.78], [1.85, 0.88, 43.36], [2.85, 3.42, 43.36], [3.55, 1.62, 43.01], [1.16, 4.17, 43.01], [0.21, 2.75, 42.18], [4.46, 0.21, 42.17], [1.12, 1.34, 41.32], [3.61, 3.88, 41.33], [2.83, 2.08, 41.0], [1.92, 4.62, 41.0], [4.31, 3.74, 39.54], [0.4, 1.2, 39.54], [1.2, 4.47, 39.21], [3.53, 1.93, 39.21], [2.57, 0.52, 38.37], [2.11, 3.06, 38.36], [3.59, 4.19, 37.52], [1.16, 1.65, 37.52], [0.47, 4.93, 37.2], [4.28, 2.38, 37.2], [1.86, 1.5, 35.73], [2.87, 4.05, 35.73], [3.56, 2.24, 35.41], [1.17, 4.78, 35.41], [0.23, 3.37, 34.57], [4.48, 0.83, 34.56], [1.13, 1.95, 33.71], [3.62, 4.5, 33.73], [2.83, 2.7, 33.42], [1.84, 0.15, 33.36], [4.34, 4.34, 31.96], [0.43, 1.85, 31.93], [1.13, -0.01, 31.56], [3.53, 2.56, 31.66], [2.66, 1.17, 30.75], [2.19, 3.66, 30.71], [3.69, 4.83, 29.99], [1.14, 2.2, 29.94], [0.5, 0.43, 29.73], [4.38, 3.12, 29.42]], "largest_force_eV_per_A": 0.029}, "run_times": ["structure search with the learned potential PET-MAD and D3 (98 atoms): 284 s on 16 vCPUs (AMD EPYC).", "r²SCAN+rVV10 potentials and edges of a bulk crystal in our DFT code, 2 runs (10 to 12 atoms): 5 s each on 16 vCPUs (AMD EPYC).", "HSE06 band edges of a bulk crystal in our DFT code, 2 runs (10 to 12 atoms): 7 s each on 16 vCPUs (AMD EPYC).", "r²SCAN+rVV10 relaxation of a slab in our DFT code, 3 runs (48 to 98 atoms): 49 to 201 s each on 16 vCPUs (AMD EPYC, Intel Xeon).", "r²SCAN+rVV10 single point of a slab in our DFT code, 3 runs (48 to 98 atoms): 19 to 73 s each on 16 vCPUs (AMD EPYC)."]}